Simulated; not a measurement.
{"series": "Reactions of Ir(EtCp)(CO)2 in the gas: abstraction at C–H", "what_changes": "the other molecule", "about": "These values are gathered from the members' own records, and the series may have further members that aren't given here. A pair of members is compared in the methods that have both. The methods disagree on it if two put it in opposite orders, each by more than any stated margin, and it's otherwise too close to tell if one is within that margin. Signs are counted likewise. A percentage is null where the mean size is within the margin. Agreement between methods doesn't show that they're right.", "quantities": [{"quantity": "the reaction's enthalpy at 298 K, in kJ/mol", "methods_and_checks": ["Single points in def2-TZVPD in PySCF, on ωB97X-D3(BJ) structures (or in a few cases ωB97X-V's) that the learned potential OrbMol-v2 proposed, with harmonic thermal terms. Each is one reaction of free molecules in the gas, which was listed by rule, and the pair may react faster in another way. Against measurements on small molecules, ωB97M-V missed three of our five marks. Its reaction enthalpies are off by 7 kJ/mol on average (8%) in 27 cases with no transition metal, which passed, and by 20 (24%) in 14 with one, which missed. Its 16 rates of abstraction are off threefold on average, which passed. Its 12 other rates are off twentyfold, and their changes between like cases by 106%, which missed. The worst are its only two of transition metals: Ti(NMe2)4 with NH3 is ten million times too slow, for no known reason, and Fe(CO)4 with H2, which changes spin, 20,000 times too fast. Its 20 activation energies are off by 7 kJ/mol (42%), which missed. In that order CCSD(T), which lacks that Ti case, is off by 6%, 16%, elevenfold, eightfold and 21%. Four more cases have no calculated rate. Nearly all the rates are of silanes and germanes, and none is of Mo, W, Ru, Rh or Ir, nor of an exchange between centres, a silylation, an addition to an oxo or a transfer of O."], "members": [{"member": "Ir(EtCp)(CO)2 + CH3 → Ir(cyclo[C(CH2CH2)CHCHCHCH])(CO)2 + CH4 (EtCp is ethylcyclopentadienyl, C7H9)", "ωB97M-V": -15.1, "PW6B95-D3(BJ)": -18.0, "PBE0-D3(BJ)": -16.8, "r²SCAN-D4": -17.0}, {"member": "Ir(EtCp)(CO)2 + CH3 → Ir(cyclo[C(CHCH3)CHCHCHCH])(CO)2 + CH4 (EtCp is ethylcyclopentadienyl, C7H9)", "ωB97M-V": -66.1, "PW6B95-D3(BJ)": -79.3, "PBE0-D3(BJ)": -72.9, "r²SCAN-D4": -75.0}, {"member": "Ir(EtCp)(CO)2 + Cl → Ir(cyclo[C(CH2CH2)CHCHCHCH])(CO)2 + HCl (EtCp is ethylcyclopentadienyl, C7H9)", "note": "Its own record has doubts.", "ωB97M-V": -7.5, "PW6B95-D3(BJ)": -7.6, "PBE0-D3(BJ)": -13.4, "r²SCAN-D4": -25.2}, {"member": "Ir(EtCp)(CO)2 + Cl → Ir(cyclo[C(CHCH3)CHCHCHCH])(CO)2 + HCl (EtCp is ethylcyclopentadienyl, C7H9)", "ωB97M-V": -58.6, "PW6B95-D3(BJ)": -68.8, "PBE0-D3(BJ)": -69.5, "r²SCAN-D4": -83.2}, {"member": "Ir(EtCp)(CO)2 + H → Ir(cyclo[C(CH2CH2)CHCHCHCH])(CO)2 + H2 (EtCp is ethylcyclopentadienyl, C7H9)", "ωB97M-V": -7.5, "PW6B95-D3(BJ)": -9.8, "PBE0-D3(BJ)": -5.7, "r²SCAN-D4": -25.9}, {"member": "Ir(EtCp)(CO)2 + H → Ir(cyclo[C(CHCH3)CHCHCHCH])(CO)2 + H2 (EtCp is ethylcyclopentadienyl, C7H9)", "ωB97M-V": -58.5, "PW6B95-D3(BJ)": -71.0, "PBE0-D3(BJ)": -61.8, "r²SCAN-D4": -83.9}, {"member": "Ir(EtCp)(CO)2 + NH2 → Ir(cyclo[C(CH2CH2)CHCHCHCH])(CO)2 + NH3 (EtCp is ethylcyclopentadienyl, C7H9)", "ωB97M-V": -23.4, "PW6B95-D3(BJ)": -23.1, "PBE0-D3(BJ)": -25.3, "r²SCAN-D4": -27.2}, {"member": "Ir(EtCp)(CO)2 + NH2 → Ir(cyclo[C(CHCH3)CHCHCHCH])(CO)2 + NH3 (EtCp is ethylcyclopentadienyl, C7H9)", "ωB97M-V": -74.5, "PW6B95-D3(BJ)": -84.3, "PBE0-D3(BJ)": -81.4, "r²SCAN-D4": -85.2}, {"member": "Ir(EtCp)(CO)2 + O → Ir(cyclo[C(CH2CH2)CHCHCHCH])(CO)2 + OH (EtCp is ethylcyclopentadienyl, C7H9) (O as a triplet)", "ωB97M-V": -6.1, "PW6B95-D3(BJ)": -4.8, "PBE0-D3(BJ)": -13.3, "r²SCAN-D4": -32.0}, {"member": "Ir(EtCp)(CO)2 + O → Ir(cyclo[C(CHCH3)CHCHCHCH])(CO)2 + OH (EtCp is ethylcyclopentadienyl, C7H9) (O as a triplet)", "note": "Its own record has doubts.", "ωB97M-V": -57.1, "PW6B95-D3(BJ)": -66.1, "PBE0-D3(BJ)": -69.4, "r²SCAN-D4": -90.0}, {"member": "Ir(EtCp)(CO)2 + OH → Ir(cyclo[C(CH2CH2)CHCHCHCH])(CO)2 + H2O (EtCp is ethylcyclopentadienyl, C7H9)", "ωB97M-V": -65.9, "PW6B95-D3(BJ)": -65.2, "PBE0-D3(BJ)": -68.6, "r²SCAN-D4": -75.5}, {"member": "Ir(EtCp)(CO)2 + OH → Ir(cyclo[C(CHCH3)CHCHCHCH])(CO)2 + H2O (EtCp is ethylcyclopentadienyl, C7H9)", "note": "Its own record has doubts.", "ωB97M-V": -117.0, "PW6B95-D3(BJ)": -126.5, "PBE0-D3(BJ)": -124.7, "r²SCAN-D4": -133.5}], "agreement": {"margin": 4.0, "all methods": {"on_each_member's_sign": {"agree": 12, "disagree": 0}, "on_each_pair's_order": {"agree": 44, "disagree": 13, "too_close_to_tell": 9}}, "PW6B95-D3(BJ) against ωB97M-V": {"on_each_member's_sign": {"agree": 12, "disagree": 0}, "on_each_pair's_order": {"agree": 56, "disagree": 1, "too_close_to_tell": 9}, "mean_difference": -5.6, "mean_absolute_difference_as_percent_of_the_mean_size": 12.9, "mean_absolute_difference_in_changes_between_members_as_percent_of_their_mean_size": 16.5}, "PBE0-D3(BJ) against ωB97M-V": {"on_each_member's_sign": {"agree": 12, "disagree": 0}, "on_each_pair's_order": {"agree": 53, "disagree": 0, "too_close_to_tell": 13}, "mean_difference": -5.46, "mean_absolute_difference_as_percent_of_the_mean_size": 12.4, "mean_absolute_difference_in_changes_between_members_as_percent_of_their_mean_size": 12.1}, "r²SCAN-D4 against ωB97M-V": {"on_each_member's_sign": {"agree": 12, "disagree": 0}, "on_each_pair's_order": {"agree": 44, "disagree": 11, "too_close_to_tell": 11}, "mean_difference": -16.4, "mean_absolute_difference_as_percent_of_the_mean_size": 35.2, "mean_absolute_difference_in_changes_between_members_as_percent_of_their_mean_size": 29.1}}}, {"quantity": "the enthalpy of the fastest path's highest saddle over the free reactants at 298 K, in kJ/mol", "methods_and_checks": ["Single points in def2-TZVPD in PySCF, on ωB97X-D3(BJ) structures (or in a few cases ωB97X-V's) that the learned potential OrbMol-v2 proposed, with harmonic thermal terms. Each is one reaction of free molecules in the gas, which was listed by rule, and the pair may react faster in another way. Against measurements on small molecules, ωB97M-V missed three of our five marks. Its reaction enthalpies are off by 7 kJ/mol on average (8%) in 27 cases with no transition metal, which passed, and by 20 (24%) in 14 with one, which missed. Its 16 rates of abstraction are off threefold on average, which passed. Its 12 other rates are off twentyfold, and their changes between like cases by 106%, which missed. The worst are its only two of transition metals: Ti(NMe2)4 with NH3 is ten million times too slow, for no known reason, and Fe(CO)4 with H2, which changes spin, 20,000 times too fast. Its 20 activation energies are off by 7 kJ/mol (42%), which missed. In that order CCSD(T), which lacks that Ti case, is off by 6%, 16%, elevenfold, eightfold and 21%. Four more cases have no calculated rate. Nearly all the rates are of silanes and germanes, and none is of Mo, W, Ru, Rh or Ir, nor of an exchange between centres, a silylation, an addition to an oxo or a transfer of O."], "members": [{"member": "Ir(EtCp)(CO)2 + CH3 → Ir(cyclo[C(CH2CH2)CHCHCHCH])(CO)2 + CH4 (EtCp is ethylcyclopentadienyl, C7H9)", "ωB97M-V": 53.0, "PW6B95-D3(BJ)": 42.9, "PBE0-D3(BJ)": 39.0, "r²SCAN-D4": 39.3}, {"member": "Ir(EtCp)(CO)2 + CH3 → Ir(cyclo[C(CHCH3)CHCHCHCH])(CO)2 + CH4 (EtCp is ethylcyclopentadienyl, C7H9)", "ωB97M-V": 36.5, "PW6B95-D3(BJ)": 25.1, "PBE0-D3(BJ)": 20.3, "r²SCAN-D4": 18.0}, {"member": "Ir(EtCp)(CO)2 + Cl → Ir(cyclo[C(CH2CH2)CHCHCHCH])(CO)2 + HCl (EtCp is ethylcyclopentadienyl, C7H9)", "note": "Its own record has doubts.", "ωB97M-V": -14.9, "PW6B95-D3(BJ)": -24.2, "PBE0-D3(BJ)": -35.4, "r²SCAN-D4": -46.4}, {"member": "Ir(EtCp)(CO)2 + H → Ir(cyclo[C(CH2CH2)CHCHCHCH])(CO)2 + H2 (EtCp is ethylcyclopentadienyl, C7H9)", "ωB97M-V": 37.3, "PW6B95-D3(BJ)": 29.2, "PBE0-D3(BJ)": 25.2, "r²SCAN-D4": 9.0}, {"member": "Ir(EtCp)(CO)2 + H → Ir(cyclo[C(CHCH3)CHCHCHCH])(CO)2 + H2 (EtCp is ethylcyclopentadienyl, C7H9)", "ωB97M-V": 23.9, "PW6B95-D3(BJ)": 13.8, "PBE0-D3(BJ)": 9.4, "r²SCAN-D4": -8.1}, {"member": "Ir(EtCp)(CO)2 + NH2 → Ir(cyclo[C(CH2CH2)CHCHCHCH])(CO)2 + NH3 (EtCp is ethylcyclopentadienyl, C7H9)", "ωB97M-V": 28.9, "PW6B95-D3(BJ)": 20.3, "PBE0-D3(BJ)": 12.7, "r²SCAN-D4": 7.5}, {"member": "Ir(EtCp)(CO)2 + NH2 → Ir(cyclo[C(CHCH3)CHCHCHCH])(CO)2 + NH3 (EtCp is ethylcyclopentadienyl, C7H9)", "ωB97M-V": 19.7, "PW6B95-D3(BJ)": 10.0, "PBE0-D3(BJ)": 1.9, "r²SCAN-D4": -6.0}, {"member": "Ir(EtCp)(CO)2 + O → Ir(cyclo[C(CH2CH2)CHCHCHCH])(CO)2 + OH (EtCp is ethylcyclopentadienyl, C7H9) (O as a triplet)", "ωB97M-V": -18.0, "PW6B95-D3(BJ)": -26.9, "PBE0-D3(BJ)": -31.3, "r²SCAN-D4": -67.1}, {"member": "Ir(EtCp)(CO)2 + O → Ir(cyclo[C(CHCH3)CHCHCHCH])(CO)2 + OH (EtCp is ethylcyclopentadienyl, C7H9) (O as a triplet)", "note": "Its own record has doubts.", "ωB97M-V": -29.0, "PW6B95-D3(BJ)": -42.1, "PBE0-D3(BJ)": -46.0, "r²SCAN-D4": -81.6}, {"member": "Ir(EtCp)(CO)2 + OH → Ir(cyclo[C(CH2CH2)CHCHCHCH])(CO)2 + H2O (EtCp is ethylcyclopentadienyl, C7H9)", "ωB97M-V": -8.3, "PW6B95-D3(BJ)": -15.8, "PBE0-D3(BJ)": -23.0, "r²SCAN-D4": -34.5}, {"member": "Ir(EtCp)(CO)2 + OH → Ir(cyclo[C(CHCH3)CHCHCHCH])(CO)2 + H2O (EtCp is ethylcyclopentadienyl, C7H9)", "note": "Its own record has doubts.", "ωB97M-V": -15.1, "PW6B95-D3(BJ)": -25.5, "PBE0-D3(BJ)": -30.9, "r²SCAN-D4": -45.0}], "agreement": {"margin": 4.0, "all methods": {"on_each_member's_sign": {"agree": 9, "disagree": 2}, "on_each_pair's_order": {"agree": 48, "disagree": 2, "too_close_to_tell": 5}}, "PW6B95-D3(BJ) against ωB97M-V": {"on_each_member's_sign": {"agree": 11, "disagree": 0}, "on_each_pair's_order": {"agree": 50, "disagree": 0, "too_close_to_tell": 5}, "mean_difference": -9.75, "mean_absolute_difference_as_percent_of_the_mean_size": 37.7, "mean_absolute_difference_in_changes_between_members_as_percent_of_their_mean_size": 5.5}, "PBE0-D3(BJ) against ωB97M-V": {"on_each_member's_sign": {"agree": 10, "disagree": 0, "too_close_to_tell": 1}, "on_each_pair's_order": {"agree": 50, "disagree": 0, "too_close_to_tell": 5}, "mean_difference": -15.6, "mean_absolute_difference_as_percent_of_the_mean_size": 60.5, "mean_absolute_difference_in_changes_between_members_as_percent_of_their_mean_size": 8.2}, "r²SCAN-D4 against ωB97M-V": {"on_each_member's_sign": {"agree": 9, "disagree": 2}, "on_each_pair's_order": {"agree": 49, "disagree": 0, "too_close_to_tell": 6}, "mean_difference": -29.9, "mean_absolute_difference_as_percent_of_the_mean_size": 115.6, "mean_absolute_difference_in_changes_between_members_as_percent_of_their_mean_size": 40.2}}}]}